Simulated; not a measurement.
{"capacitor": "A film of polar (Pca2₁) Hf₀.₅Zr₀.₅O₂ (111), 6 cation planes thick, at the polar bulk's lattice, between Rh(111) electrodes, polarised upwards, with one O vacancy just under cation plane 2 (by its place in the cubic fluorite), on a site that is fourfold in the bulk", "model": "It's a periodic stack at 0 K, which starts as one domain with abrupt, coherent interfaces, though the search may move their outermost anions. One slab of the electrode joins the film's top to the next image's bottom, which shorts the capacitor. The cell's area is 45.3 Å², each plane has 4 of the film's cations, and the electrodes are strained onto it. The alloy is one ordered arrangement, with the same composition in every layer, so its gap can differ from a random alloy's. Unless a change is named, the film starts stoichiometric, with each face ending in a whole plane of O, one for each outermost cation. Its polar axis is at about 55° to its normal. Polarisation is counted from the cubic fluorite's, with every O kept between its two planes of cations.", "method": "Plane-wave PAW DFT in VASP 6.6.1 at 520 eV, with 4 irreducible k-points, Gaussian smearing of 0.15 eV and no spin. For each face the learned potential PET-MAD proposed structures, from a basin-hopping search of the registry and the outermost atoms' places, at one orientation of the electrode. Where it found several low ones, they were ranked by three DFT steps each, in a film of 4 cation planes whose middle was held as in the bulk. The whole stack's atoms and its third cell vector were then relaxed in r²SCAN+rVV10, with PET-MAD proposing the steps. Every other method is a single point on that structure. In that relaxed stack PET-MAD tried 2 anions to take. After three DFT steps its best starts had 0.00 eV and 0.71 eV (from the unrelaxed site) over the one that was relaxed in r²SCAN+rVV10, as a neutral cell. The defect repeats every 45 Å² (2.2×10¹⁴ cm⁻²), with its nearest image 7.1 Å away. A defect can trade electrons with the electrodes, and a charged one is then a sheet of charge, which can cost more than a dilute one would. The O goes to O₂ at 0 K, with no zero-point energy or correction of the molecule's binding. Where atoms took each other's sites, the defect is given where it ended. The emptied site is carried with the cation planes beside it. The bands' shifts are those of the electrostatic potential at the cations. A barrier is the distance from the Fermi level to the film's band edge, extrapolated to its outermost cations along the straight line of the electrostatic potential at its middle's atoms, whose slope is the field. In a polar (001) fluorite that line is fitted with a tail from each face, which falls to 31% a plane, so its field is the one that the middle would have without the faces' distortions. r²SCAN+rVV10's edges are those of a crystal that repeats the film's middle, on a Γ-centred mesh and without spin–orbit coupling. A layer's offset is null where it lacks a fifth or more of the bulk's anions.", "known_errors": "These energies have no measured values to be checked against. Faces of nearly the same energy can have very different barriers, and the search can miss a lower one. Between HfO₂, Hf₀.₅Zr₀.₅O₂ and ZrO₂ on one electrode, beyond the usual shift between those films, 30% of the barriers differed by over 0.25 eV (14% of their mean), and the worst by 2.5 eV, which can reverse the change on switching. So such a difference may come from the face that was found, and not from the film or electrode.", "numerical_checks": "The relaxation took 9 DFT points, and left a largest force of 0.029 eV/Å. A single point with spin ended with no moment over 0.05 µB.", "doubts": ["Some of these results are doubtful; see the notes after them."], "the_film's_bulk": {"lattice": "stress-free", "atoms_in_its_cell": 12, "that_cell's_r²SCAN+rVV10_edges_A": [5.245, 5.035, 5.057], "angles_deg": [90.0, 90.0, 90.0], "gaps_eV": {"r²SCAN+rVV10": 4.59, "PBEsol": 4.03, "LDA": 3.97, "RPBE": 4.14, "TASK": 5.33, "HSE06": 5.75}, "the_polar_phase's_r²SCAN+rVV10_polarisation_across_the_film_uC_per_cm2": 31.9, "its_PBEsol_optical_permittivity": 5.31}, "the_electrodes": {"crystal": "fcc Rh", "face": "Rh(111)", "r²SCAN+rVV10_bulk_a_b_c_A": [3.795, 3.795, 3.795], "principal_strains_to_fit_the_film_percent": [3.2, 0.5], "atomic_planes": 5, "atoms_in_its_first_plane": {"Rh": 7}}, "energy_to_make_it_eV": {"r²SCAN+rVV10": 4.97, "PBEsol": 4.44, "LDA": 4.84, "RPBE": 4.12, "the_methods_agree_in_sign": "yes", "PBEsol_on_a_finer_k-mesh": 4.41}, "without_the_defect": {"outcome": "It stays polar, with 105% of the bulk's polarisation across its middle.", "r²SCAN+rVV10_barriers_at_the_bottom_and_top_eV": {"for_electrons": [2.06, 2.16], "for_holes": [2.53, 2.43]}, "r²SCAN+rVV10_upward_field_MV_per_cm": 0.7}, "r²SCAN+rVV10_surroundings": {"the_emptied_site": {"height_above_the_bottom_cation_plane_A": 2.06, "its_nearest_atoms_before_A": "Hf 2.12; Hf 2.16; Zr 2.19; Zr 2.28; O 2.54; O 2.56; O 2.56; O 2.63", "and_after_A": "O 1.73; Hf 2.16; O 2.17; O 2.21; O 2.22; Zr 2.32; O 2.36; Hf 2.40"}, "electrons_that_the_electrode's_own_atoms_gain_at_the_bottom_and_top_by_Bader": [0.77, 0.04], "cation_planes_from_the_bottom": {"height_A": [0.0, 2.98, 5.95, 8.9, 11.85, 14.78], "cations'_offset_above_their_layer's_anions_A": [-0.18, 0.12, 0.18, 0.19, 0.19, 0.25], "that_offset_in_the_bulk_A": [0.17, 0.17, 0.17, 0.17, 0.17, 0.17], "states_at_the_Fermi_level_per_eV_and_cation": [0.075, 0.003, 0.00013, 0.00023, 0.0046, 0.079], "cations'_mean_Bader_charge_e": [2.53, 2.66, 2.67, 2.67, 2.67, 2.53], "that_offset_without_the_defect_A": [0.14, 0.18, 0.18, 0.18, 0.17, 0.23], "the_defect's_shift_of_the_bands_against_the_Fermi_level_eV": [-0.37, -0.22, -0.28, -0.16, -0.09, -0.03]}}, "r²SCAN+rVV10_structure": {"formula": "O47Hf12Zr12Rh35", "cell_A": [[-3.486, 6.227, 0.0], [-7.27, 0.0, 0.0], [1.087, -2.859, 28.836]], "only_these_atoms_are_printed": "those within 4.5 Å of the defect", "the_emptied_site_x_y_z_A": [-3.23, 0.2, 2.06], "atoms_x_y_z_A": "O -1.41 1.43 -0.67; O -5.53 1.03 -0.67; O -7.02 4.29 -0.65; Zr -3.51 0.20 -0.24; Zr -5.17 3.09 -0.13; Hf -8.77 3.42 0.14; Hf -7.27 0.23 0.23; O -3.53 2.01 0.81; O -6.95 2.33 0.85; O -8.55 5.42 0.96; O -5.48 5.80 1.04; O -5.08 3.49 2.18; O -8.92 3.22 2.22; O -7.22 0.22 2.32; Zr -6.72 2.33 2.86; O -5.02 1.09 2.91; Hf -3.42 2.42 2.97; Zr -8.86 5.32 3.02; Hf -5.11 5.39 3.07; O -7.01 4.37 3.47; O -2.11 1.05 3.76; O -3.33 4.47 3.80; O -4.23 2.42 4.88; O -8.40 5.71 5.08; O -5.39 5.24 5.24; Hf -7.18 4.14 5.77; Zr -1.59 1.12 5.93"}, "notes_on_the_results": {"doubts": ["The polar offset reversed at cation plane 1, so the energy includes that change in the film itself.", "Atoms near the defect ended up to 1.5 Å from their sites, so the energy includes their moving, and it may be spread over several sites.", "At one face or both, the electrode's atoms moved by a median of up to 0.5 Å against the film, so the energy includes its sliding or rearranging."]}, "run_times": ["r²SCAN+rVV10 relaxation of the film's bulk crystal in VASP (12 atoms): 830 s on 32 vCPUs (AMD EPYC).", "r²SCAN+rVV10, PBEsol, LDA, RPBE, TASK band edges of the film's bulk crystal in VASP (12 atoms): 117 s on 32 vCPUs (AMD EPYC).", "HSE06 band edges of the film's bulk crystal in VASP (12 atoms): 3,415 s on 32 vCPUs (AMD EPYC).", "r²SCAN+rVV10 Berry phases and PBEsol optical permittivity of the film's bulk crystal in VASP (12 atoms): 938 s on 32 vCPUs (AMD EPYC).", "r²SCAN+rVV10 relaxation of an electrode's bulk crystal in VASP (4 atoms): 387 s on 16 vCPUs (AMD EPYC).", "r²SCAN+rVV10 relaxation and single points of a molecule in VASP (2 atoms): 313 s on 16 vCPUs (AMD EPYC).", "search for an interface's structure with the learned potential PET-MAD, 2 runs (71 atoms): 302 to 363 s each on 32 vCPUs (AMD EPYC).", "first relaxation of a capacitor with the learned potential PET-MAD, 7 runs (83 to 107 atoms): 12 to 28 s each on 8 vCPUs (AMD EPYC, Intel Xeon).", "r²SCAN+rVV10 relaxation of a capacitor in VASP, with steps from PET-MAD, 10 runs (83 to 107 atoms): 942 to 3,064 s each on 32 vCPUs (AMD EPYC, Intel Xeon).", "search for a defect's site with the learned potential PET-MAD (107 atoms): 202 s on 32 vCPUs (Intel Xeon).", "r²SCAN+rVV10 single point of a capacitor in VASP, with Bader charges by critic2, 2 runs (106 to 107 atoms): 720 to 914 s each on 32 vCPUs (Intel Xeon).", "PBEsol, LDA, RPBE single points of a capacitor in VASP, 2 runs (106 to 107 atoms): 1,115 to 1,217 s each on 32 vCPUs (AMD EPYC).", "PBEsol single point of a capacitor in VASP, 2 runs (106 to 107 atoms): 571 to 861 s each on 32 vCPUs (AMD EPYC, Intel Xeon).", "r²SCAN+rVV10 single point of a capacitor with spin in VASP, 2 runs (106 to 107 atoms): 1,728 to 2,887 s each on 32 vCPUs (AMD EPYC, Intel Xeon).", "TASK single point of a capacitor in VASP (107 atoms): 729 s on 32 vCPUs (Intel Xeon).", "r²SCAN+rVV10 band edges and Berry phase of a crystal that repeats the film's middle in VASP (12 atoms): 97 s on 32 vCPUs (AMD EPYC)."]}